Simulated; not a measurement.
{"material": "P6₃/mmc V₂AlC(0001) on P6₃/mmc WS₂(0001)", "family": "metals on semiconductors and insulators", "design": {"substrate": "WS2", "film": "V2AlC", "fit": 1}, "method": "One abrupt interface between two stoichiometric slabs in vacuum, at 0 K, with the film strained to the substrate. Indices are on the axes of each space group's standard setting. Each crystal was relaxed beforehand in r²SCAN+rVV10 in VASP. The learned potential PET-MAD ranked its faces and endings, and with D3 chose the arrangement, and but for magnetic metals and some other magnets set the film's thinning and inner displacements and each slab's far face, which DFT holds as they are. r²SCAN+rVV10 in our DFT code (PAW, 480 eV, dipole correction) relaxed up to 6 Å on each side of the interface, and the same atoms of each slab alone, for up to three pairs of endings. The values are those of the pair with the highest work of separation less the cost of its two cuts, which is the potential's less what the bare slabs gain in DFT. Band edges are those of the unstrained bulk crystals in HSE06, plus any spin–orbit shift from r²SCAN in VASP, lined up by the atoms' potentials in each slab's middle, and followed to the interface along any field there.", "check_against_measurements": {"summary": "The barriers were compared with published measurements on 249 pairs, whatever face was measured and with a pair's two barriers related by its measured gap, and were 0.45 eV off for electrons and 0.53 for holes (root mean square), with the largest misses on wide gaps. Their differences between two substrates under one metal beat predicting none, though for electrons only narrowly without the gaps of over 5 eV, but those between two metals on one substrate didn't: they were 0.44 eV off against 0.38, though 70% of those measured at 0.2 eV or more had the right sign. The works were compared with those of 62 pairs, mostly from liquid drops on ceramics or glass and then raised by 28% (the median by which the solid metals' calculated surface energies exceed their liquids' measured surface tensions), and were 0.76 J/m² too high on average, most of all on nitrides, SiC and diamond, and their differences were worse than predicting none (1.04 against 0.54 J/m²). The dipole is unchecked. Where two metals' barriers were calculated to differ by 0.65 eV or more, the measured difference was typically a third of that, so a ranking of metals is the calculation's, and may not hold in real contacts. The 25 electron barriers that were calculated at 0.6 eV or less, with 1.5 eV or more for holes, were 0.5 eV too low on average. About a fifth of the library was added after this comparison: most of its magnets, ordered alloys and semimetals, every crystal of over 24 atoms, and those with Pr, Nd or a noble gas. Eleven electron barriers with those metals, seven of them Cr's, were then 0.77 eV off, or 0.43 without Cr on BN, which was 2.2 eV too low. Three more were stopped unfinished.", "properties": {"electron barrier": {"bar": "missed, with an error in a change of substrate of 0.63 eV, against a bar of 0.40 and 1.31 for predicting no change", "least_change_taken_as_resolved": "0.65 eV"}, "hole barrier": {"bar": "missed, with an error in a change of substrate of 0.80 eV, against a bar of 0.40 and 1.71 for predicting no change", "least_change_taken_as_resolved": "0.8 eV"}}, "failed": {"a barrier's change between two metals on one substrate": "an error of 0.44 eV, against a bar of 0.40 and 0.38 for predicting no change", "work of separation": "an error in a change of 1.04 J/m², against a bar of 0.45 and 0.54 for predicting no change"}}, "known_limit": "Against measurements of liquid metals on crystals with a gap, this method's works of separation did worse than predicting no change. They are those of ideal, clean faces, and can be many times the measured ones, above all on diamond, SiC and nitrides.", "warnings": ["Nothing tests how far the two crystals would react in time, or whether this interface could be grown. Other faces, endings or oxygen contents can give very different values."], "substrate": {"formula": "WS2", "space_group": "P6_3/mmc", "lattice_lengths_A": [3.167, 3.167, 12.419], "face": "(0001)", "cells_in_the_ending": 1, "outer_planes_before_relaxing": "S, W at 1.6 Å", "on_the_relaxed_bare_face": "each element's outermost atom lies at a depth of 0.0 Å for S and 1.6 Å for W", "hse06_gap_eV": 1.5, "r2scan_rvv10_gap_without_spin_orbit_coupling_eV": 1.11, "spin_orbit_coupling_included": true, "bare_ionisation_energy_eV": 5.46, "bare_electron_affinity_eV": 3.95}, "film": {"formula": "V2AlC", "space_group": "P6_3/mmc", "lattice_lengths_A": [2.88, 2.88, 13.097], "face": "(0001)", "cells_in_the_ending": 1, "outer_planes_before_relaxing": "V, C at 1.1 Å, V at 2.3 Å", "on_the_relaxed_bare_face": "each element's outermost atom lies at a depth of 0.0 Å for V, 1.1 Å for C and 4.5 Å for Al", "note": "The lattice lengths are the unstrained crystal's, and the bare levels the strained film's.", "bare_work_function_eV": 5.13}, "fit": "4 cells of V₂AlC(0001) on 3 of WS₂(0001), with [2-1-10] along [1-100], in 26.1 Å² and 68 atoms; the film is strained by −4.8% and −4.8% in the plane and +2.4% along its normal", "values": {"electron_barrier_eV": 0.64, "hole_barrier_eV": 0.87, "work_of_separation_J_per_m2": 1.9, "shortest_distance_across_A": 2.29, "interface_dipole_eV": 0.54}, "standard_errors": {}, "definitions": {"electron_barrier_eV": "The substrate's conduction edge less the Fermi level.", "hole_barrier_eV": "The Fermi level less the substrate's valence edge.", "work_of_separation_J_per_m2": "The energy to part the interface into two relaxed slabs, with the film still strained.", "shortest_distance_across_A": "The shortest distance between an atom of the substrate and one of the film.", "interface_dipole_eV": "How far joining raises the film's levels against the substrate's, from where a common vacuum level puts them."}, "search": ["the learned potential PET-MAD, with D3's dispersion, relaxed 32 placings of 2 pairs of endings, and has a work of separation of 2.60 J/m² for this one", "WS₂ ends, before relaxing and in one cell of its face, in S, W at 1.6 Å", "V₂AlC ends, before relaxing and in one cell of its face, in V, C at 1.1 Å, V at 2.3 Å"], "other_endings": [], "bonding": "shortest distance across 2.29 Å (V–S, the film's atom first); contacts within 1.17 times their covalent radii and 0.7 Å of both atoms' shortest: V–S 26.9 per nm² at 2.29–2.59 Å", "structure": {"cell_A": [[0.0, 5.486, 0.0], [-4.751, -2.743, 0.0], [0.0, 0.0, 50.4]], "symbols": "S W S S W S S W S S W S S W S S W S S W S S W S S W S S W S S W S S W S Al V C V Al V C V Al V C V Al V C V Al V C V Al V C V Al V C V Al V C V", "substrate_atoms": 36, "positions_from_the_learned_potential_A": [[-1.58, 0.91, 7.65], [-3.17, 1.83, 9.21], [-1.58, 0.91, 10.77], [-3.17, 1.83, 13.82], [-1.58, 0.91, 15.39], [-3.17, 1.83, 16.95], [-1.58, 0.91, 20.03], [-3.17, 1.83, 21.6], [-1.58, 0.91, 23.16], [-3.18, 1.84, 26.24], [-1.58, 0.96, 27.79], [-3.18, 1.84, 29.47], [-3.17, 3.66, 7.65], [-0.0, 1.83, 9.21], [-3.17, 3.66, 10.77], [-4.75, -0.91, 13.82], [-3.17, -1.83, 15.39], [-4.75, -0.91, 16.95], [-3.17, -1.83, 20.03], [-4.75, -0.91, 21.6], [-3.17, -1.83, 23.16], [-0.01, 1.84, 26.23], [-3.22, -1.83, 27.79], [-0.01, 1.84, 29.51], [-4.75, 0.91, 7.65], [-1.58, 4.57, 9.21], [-4.75, 0.91, 10.77], [-1.58, 4.57, 13.82], [-0.0, 3.66, 15.39], [-1.58, 4.57, 16.95], [-0.0, 3.66, 20.03], [-1.58, 4.57, 21.6], [-0.0, 3.66, 23.16], [-1.59, -0.91, 26.26], [-4.73, 0.9, 27.79], [-1.59, -0.9, 29.3], [-2.39, 3.22, 42.75], [-1.6, 1.85, 40.54], [-3.18, 1.85, 39.38], [-2.39, 3.22, 38.2], [-1.6, 1.85, 36.02], [-2.39, 3.22, 33.84], [-3.18, 1.85, 32.67], [-1.59, 1.84, 31.51], [-2.39, 0.47, 42.75], [-1.6, -0.9, 40.54], [-3.18, -0.89, 39.38], [-2.39, 0.48, 38.2], [-1.6, -0.9, 36.02], [-2.39, 0.48, 33.84], [-3.19, -0.89, 32.66], [-1.6, -0.9, 31.57], [-0.01, 4.59, 42.75], [-3.97, 0.48, 40.54], [-0.81, 3.22, 39.38], [-0.01, 4.59, 38.2], [-3.98, 0.48, 36.02], [-0.01, 4.59, 33.84], [-0.81, 3.21, 32.66], [-3.98, 0.48, 31.51], [-0.01, 1.85, 42.75], [-3.97, -2.27, 40.54], [-0.81, 0.48, 39.38], [-0.01, 1.85, 38.2], [-3.98, -2.27, 36.02], [-0.01, 1.85, 33.85], [-0.8, 0.48, 32.66], [-3.97, -2.26, 31.51]], "relaxed_positions_A": [[-1.58, 0.91, 7.65], [-3.17, 1.83, 9.21], [-1.58, 0.91, 10.77], [-3.17, 1.83, 13.82], [-1.58, 0.91, 15.39], [-3.17, 1.83, 16.95], [-1.58, 0.91, 20.03], [-3.17, 1.83, 21.6], [-1.58, 0.91, 23.16], [-3.18, 1.84, 26.23], [-1.61, 0.93, 27.79], [-3.18, 1.85, 29.47], [-3.17, 3.66, 7.65], [-0.0, 1.83, 9.21], [-3.17, 3.66, 10.77], [-4.75, -0.91, 13.82], [-3.17, -1.83, 15.39], [-4.75, -0.91, 16.95], [-3.17, -1.83, 20.03], [-4.75, -0.91, 21.6], [-3.17, -1.83, 23.16], [-0.01, 1.84, 26.25], [-3.18, -1.83, 27.79], [-0.02, 1.84, 29.52], [-4.75, 0.91, 7.65], [-1.58, 4.57, 9.21], [-4.75, 0.91, 10.77], [-1.58, 4.57, 13.82], [0.0, 3.66, 15.39], [-1.58, 4.57, 16.95], [0.0, 3.66, 20.03], [-1.58, 4.57, 21.6], [0.0, 3.66, 23.16], [-1.59, -0.9, 26.23], [-4.75, 0.94, 27.79], [-1.6, -0.9, 29.3], [-2.38, 3.21, 42.79], [-1.59, 1.84, 40.58], [-3.18, 1.84, 39.42], [-2.38, 3.21, 38.24], [-1.59, 1.84, 36.06], [-2.39, 3.2, 33.87], [-3.18, 1.84, 32.66], [-1.56, 1.84, 31.5], [-2.38, 0.47, 42.79], [-1.59, -0.9, 40.58], [-3.18, -0.9, 39.42], [-2.38, 0.47, 38.24], [-1.59, -0.9, 36.06], [-2.39, 0.48, 33.87], [-3.18, -0.89, 32.7], [-1.59, -0.9, 31.6], [-0.0, 4.58, 42.79], [-3.97, 0.47, 40.58], [-0.8, 3.21, 39.42], [-0.01, 4.58, 38.24], [-3.97, 0.47, 36.06], [-0.0, 4.58, 33.87], [-0.8, 3.21, 32.7], [-3.98, 0.46, 31.51], [-0.0, 1.84, 42.79], [-3.97, -2.28, 40.58], [-0.8, 0.47, 39.42], [-0.01, 1.84, 38.24], [-3.97, -2.28, 36.06], [-0.01, 1.84, 33.88], [-0.79, 0.47, 32.69], [-3.97, -2.24, 31.5]], "largest_force_eV_per_A": 0.026}, "run_times": ["structure search with the learned potential PET-MAD and D3 (68 atoms): 86 s on 16 vCPUs (AMD EPYC).", "r²SCAN+rVV10 potentials and edges of a bulk crystal in our DFT code (6 atoms): 7 s on 16 vCPUs (AMD EPYC).", "HSE06 band edges of a bulk crystal in our DFT code (6 atoms): 10 s on 16 vCPUs (AMD EPYC).", "r²SCAN+rVV10 relaxation of a slab in our DFT code, 3 runs (32 to 68 atoms): 33 to 161 s each on 16 vCPUs (Intel Xeon).", "r²SCAN+rVV10 single point of a slab in our DFT code, 3 runs (32 to 68 atoms): 47 to 223 s each on 16 vCPUs (Intel Xeon)."]}